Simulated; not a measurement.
{"formula": "InNb3(PO4)6", "space_group": "R3", "property": "infrared spectrum", "method": {"name": "r²SCAN, from the harmonic vibrations at Γ and the Born charges", "program": "dft", "known_error": "In our tests of r²SCAN on 200 measured infrared and Raman lines of 41 crystals, half of the frequencies were within 1.6% and nine in ten within 7%, soft ones worst, but no intensity was compared with a measurement."}, "notes": ["By symmetry, the optical modes are 33A + 33E, seen in both Raman and infrared spectra.", "Only a few kinds of bond are examined in naming a mode's motion, so it may also stretch others.", "The lines are at their harmonic, transverse frequencies. Stability away from Γ wasn't calculated. Intensities are areas, averaged over directions and for a mole of the formula as it's written. A relative one has the largest as 100. Brackets give the direction of the field that is absorbed. Only the main shares of the kinetic energy are given.", "The remaining notes are on the crystal's structure and ground state.", "In a wide-gap oxide of Ti, V, Nb, Ta, Mo or W, the gap in r²SCAN is typically 0 to 15% below the measured edge of absorption, by our tests."], "caution": "Some of these results are doubtful; see the notes after them.", "structure": {"cell": {"a": 8.691, "c": 22.374}, "sites": [["In", "3a", 0, 0, 0.0006], ["Nb", "3a", 0, 0, 0.2186], ["Nb", "3a", 0, 0, 0.5009], ["Nb", "3a", 0, 0, 0.7171], ["P", "9b", 0.0019, 0.7181, 0.1087], ["P", "9b", 0.0557, 0.3835, 0.2763], ["O", "9b", 0.0058, 0.8136, 0.4545], ["O", "9b", 0.0174, 0.1902, 0.2689], ["O", "9b", 0.0531, 0.8432, 0.7647], ["O", "9b", 0.0616, 0.8389, 0.0558], ["O", "9b", 0.1588, 0.4811, 0.2199], ["O", "9b", 0.1594, 0.6874, 0.8322], ["O", "9b", 0.1704, 0.4431, 0.6143], ["O", "9b", 0.1803, 0.4631, 0.3307]], "relaxed_in": "r²SCAN", "starting_structure": "a guess, made by putting other elements into another crystal's structure, and relaxing or resizing it with learned potentials"}, "values": {"infrared_active_lines": 66, "strongest_line_cm-1": 902, "its_intensity_km_per_mol": 9549, "total_intensity_km_per_mol": 51953, "highest_polar_longitudinal_frequency_cm-1": 1288, "lines": [{"frequency_cm-1": 62, "symmetry": "E (⊥ c)", "relative_intensity": 0, "raman_active": true, "kinetic_energy": "O 88%", "motion": "turns PO₄ groups"}, {"frequency_cm-1": 100, "symmetry": "A (∥ c)", "relative_intensity": 0, "raman_active": true, "kinetic_energy": "O 85%", "motion": "turns PO₄ groups"}, {"frequency_cm-1": 110, "symmetry": "E (⊥ c)", "relative_intensity": 0, "raman_active": true, "kinetic_energy": "O 82%"}, {"frequency_cm-1": 112, "symmetry": "A (∥ c)", "relative_intensity": 0, "raman_active": true, "kinetic_energy": "O 50%, In 30%"}, {"frequency_cm-1": 123, "symmetry": "E (⊥ c)", "relative_intensity": 0, "raman_active": true, "kinetic_energy": "O 48%, In 23%, Nb 16%"}, {"frequency_cm-1": 130, "symmetry": "E (⊥ c)", "relative_intensity": 0, "raman_active": true, "kinetic_energy": "O 73%"}, {"frequency_cm-1": 137, "symmetry": "A (∥ c)", "relative_intensity": 0, "raman_active": true, "kinetic_energy": "O 42%, Nb 30%, P 23%"}, {"frequency_cm-1": 142, "symmetry": "A (∥ c)", "relative_intensity": 0, "raman_active": true, "kinetic_energy": "O 68%, P 17%"}, {"frequency_cm-1": 152, "symmetry": "E (⊥ c)", "relative_intensity": 0, "raman_active": true, "kinetic_energy": "O 48%, Nb 34%, P 16%"}, {"frequency_cm-1": 161, "symmetry": "A (∥ c)", "relative_intensity": 0, "raman_active": true, "kinetic_energy": "O 72%"}, {"frequency_cm-1": 169, "symmetry": "E (⊥ c)", "relative_intensity": 0, "raman_active": true, "kinetic_energy": "O 47%, Nb 21%, P 16%"}, {"frequency_cm-1": 172, "symmetry": "A (∥ c)", "relative_intensity": 2, "raman_active": true, "kinetic_energy": "O 61%, Nb 21%, P 18%"}, {"frequency_cm-1": 181, "symmetry": "A (∥ c)", "relative_intensity": 0, "raman_active": true, "kinetic_energy": "O 95%", "motion": "turns PO₄ groups"}, {"frequency_cm-1": 204, "symmetry": "E (⊥ c)", "relative_intensity": 1, "raman_active": true, "kinetic_energy": "O 76%"}, {"frequency_cm-1": 209, "symmetry": "E (⊥ c)", "relative_intensity": 11, "raman_active": true, "kinetic_energy": "O 72%, Nb 20%", "motion": "turns PO₄ groups"}, {"frequency_cm-1": 222, "symmetry": "A (∥ c)", "relative_intensity": 2, "raman_active": true, "kinetic_energy": "O 83%"}, {"frequency_cm-1": 230, "symmetry": "A (∥ c)", "relative_intensity": 2, "raman_active": true, "kinetic_energy": "O 65%, Nb 16%"}, {"frequency_cm-1": 239, "symmetry": "E (⊥ c)", "relative_intensity": 0, "raman_active": true, "kinetic_energy": "O 72%, Nb 17%"}, {"frequency_cm-1": 259, "symmetry": "A (∥ c)", "relative_intensity": 0, "raman_active": true, "kinetic_energy": "O 58%, Nb 32%"}, {"frequency_cm-1": 272, "symmetry": "E (⊥ c)", "relative_intensity": 7, "raman_active": true, "kinetic_energy": "O 76%"}, {"frequency_cm-1": 282, "symmetry": "A (∥ c)", "relative_intensity": 19, "raman_active": true, "kinetic_energy": "O 64%, Nb 30%"}, {"frequency_cm-1": 284, "symmetry": "E (⊥ c)", "relative_intensity": 0, "raman_active": true, "kinetic_energy": "O 74%"}, {"frequency_cm-1": 290, "symmetry": "E (⊥ c)", "relative_intensity": 12, "raman_active": true, "kinetic_energy": "O 72%"}, {"frequency_cm-1": 299, "symmetry": "A (∥ c)", "relative_intensity": 0, "raman_active": true, "kinetic_energy": "O 71%"}, {"frequency_cm-1": 308, "symmetry": "E (⊥ c)", "relative_intensity": 8, "raman_active": true, "kinetic_energy": "O 82%"}, {"frequency_cm-1": 313, "symmetry": "A (∥ c)", "relative_intensity": 6, "raman_active": true, "kinetic_energy": "O 84%"}, {"frequency_cm-1": 325, "symmetry": "E (⊥ c)", "relative_intensity": 56, "raman_active": true, "kinetic_energy": "O 72%, Nb 25%"}, {"frequency_cm-1": 335, "symmetry": "A (∥ c)", "relative_intensity": 15, "raman_active": true, "kinetic_energy": "O 76%, Nb 19%"}, {"frequency_cm-1": 358, "symmetry": "E (⊥ c)", "relative_intensity": 0, "raman_active": true, "kinetic_energy": "O 76%, Nb 15%"}, {"frequency_cm-1": 364, "symmetry": "A (∥ c)", "relative_intensity": 0, "raman_active": true, "kinetic_energy": "O 84%, P 15%", "motion": "shifts PO₄ groups"}, {"frequency_cm-1": 376, "symmetry": "E (⊥ c)", "relative_intensity": 5, "raman_active": true, "kinetic_energy": "O 94%", "motion": "bends PO₄ groups"}, {"frequency_cm-1": 405, "symmetry": "E (⊥ c)", "relative_intensity": 0, "raman_active": true, "kinetic_energy": "O 95%", "motion": "bends PO₄ groups"}, {"frequency_cm-1": 417, "symmetry": "E (⊥ c)", "relative_intensity": 1, "raman_active": true, "kinetic_energy": "O 94%", "motion": "bends PO₄ groups"}, {"frequency_cm-1": 417, "symmetry": "A (∥ c)", "relative_intensity": 0, "raman_active": true, "kinetic_energy": "O 98%", "motion": "bends PO₄ groups"}, {"frequency_cm-1": 434, "symmetry": "A (∥ c)", "relative_intensity": 0, "raman_active": true, "kinetic_energy": "O 96%", "motion": "bends PO₄ groups"}, {"frequency_cm-1": 435, "symmetry": "E (⊥ c)", "relative_intensity": 0, "raman_active": true, "kinetic_energy": "O 96%", "motion": "bends PO₄ groups"}, {"frequency_cm-1": 441, "symmetry": "A (∥ c)", "relative_intensity": 0, "raman_active": true, "kinetic_energy": "O 86%", "motion": "bends PO₄ groups"}, {"frequency_cm-1": 453, "symmetry": "A (∥ c)", "relative_intensity": 1, "raman_active": true, "kinetic_energy": "O 89%", "motion": "bends PO₄ groups"}, {"frequency_cm-1": 541, "symmetry": "E (⊥ c)", "relative_intensity": 1, "raman_active": true, "kinetic_energy": "O 59%, P 40%", "motion": "bends PO₄ groups"}, {"frequency_cm-1": 556, "symmetry": "A (∥ c)", "relative_intensity": 0, "raman_active": true, "kinetic_energy": "O 51%, P 41%", "motion": "bends PO₄ groups"}, {"frequency_cm-1": 558, "symmetry": "E (⊥ c)", "relative_intensity": 0, "raman_active": true, "kinetic_energy": "O 51%, P 47%", "motion": "bends PO₄ groups"}, {"frequency_cm-1": 559, "symmetry": "A (∥ c)", "relative_intensity": 0, "raman_active": true, "kinetic_energy": "O 60%, P 39%", "motion": "bends PO₄ groups"}, {"frequency_cm-1": 575, "symmetry": "E (⊥ c)", "relative_intensity": 4, "raman_active": true, "kinetic_energy": "O 59%, P 36%", "motion": "bends PO₄ groups"}, {"frequency_cm-1": 584, "symmetry": "A (∥ c)", "relative_intensity": 0, "raman_active": true, "kinetic_energy": "O 56%, P 44%", "motion": "bends PO₄ groups"}, {"frequency_cm-1": 595, "symmetry": "E (⊥ c)", "relative_intensity": 0, "raman_active": true, "kinetic_energy": "O 54%, P 35%", "motion": "bends PO₄ groups"}, {"frequency_cm-1": 601, "symmetry": "A (∥ c)", "relative_intensity": 0, "raman_active": true, "kinetic_energy": "O 55%, P 34%", "motion": "bends PO₄ groups"}, {"frequency_cm-1": 625, "symmetry": "A (∥ c)", "relative_intensity": 7, "raman_active": true, "kinetic_energy": "O 56%, P 44%", "motion": "bends PO₄ groups"}, {"frequency_cm-1": 630, "symmetry": "E (⊥ c)", "relative_intensity": 0, "raman_active": true, "kinetic_energy": "O 58%, P 38%", "motion": "bends PO₄ groups"}, {"frequency_cm-1": 654, "symmetry": "E (⊥ c)", "relative_intensity": 0, "raman_active": true, "kinetic_energy": "O 60%, P 32%", "motion": "bends PO₄ groups"}, {"frequency_cm-1": 663, "symmetry": "A (∥ c)", "relative_intensity": 0, "raman_active": true, "kinetic_energy": "O 62%, P 29%", "motion": "bends PO₄ groups"}, {"frequency_cm-1": 902, "symmetry": "E (⊥ c)", "relative_intensity": 100, "raman_active": true, "kinetic_energy": "O 65%, P 34%", "motion": "stretches P–O antisymmetrically"}, {"frequency_cm-1": 918, "symmetry": "A (∥ c)", "relative_intensity": 83, "raman_active": true, "kinetic_energy": "O 64%, P 36%", "motion": "stretches P–O antisymmetrically"}, {"frequency_cm-1": 922, "symmetry": "E (⊥ c)", "relative_intensity": 90, "raman_active": true, "kinetic_energy": "O 67%, P 32%", "motion": "stretches P–O antisymmetrically"}, {"frequency_cm-1": 939, "symmetry": "A (∥ c)", "relative_intensity": 0, "raman_active": true, "kinetic_energy": "O 63%, P 36%", "motion": "stretches P–O antisymmetrically"}, {"frequency_cm-1": 941, "symmetry": "E (⊥ c)", "relative_intensity": 25, "raman_active": true, "kinetic_energy": "O 68%, P 32%", "motion": "stretches P–O antisymmetrically"}, {"frequency_cm-1": 956, "symmetry": "E (⊥ c)", "relative_intensity": 0, "raman_active": true, "kinetic_energy": "O 68%, P 31%", "motion": "stretches P–O antisymmetrically"}, {"frequency_cm-1": 1046, "symmetry": "E (⊥ c)", "relative_intensity": 2, "raman_active": true, "kinetic_energy": "O 92%", "motion": "stretches P–O"}, {"frequency_cm-1": 1054, "symmetry": "A (∥ c)", "relative_intensity": 10, "raman_active": true, "kinetic_energy": "O 93%", "motion": "stretches P–O"}, {"frequency_cm-1": 1068, "symmetry": "E (⊥ c)", "relative_intensity": 9, "raman_active": true, "kinetic_energy": "O 93%", "motion": "stretches P–O"}, {"frequency_cm-1": 1102, "symmetry": "A (∥ c)", "relative_intensity": 0, "raman_active": true, "kinetic_energy": "O 98%", "motion": "stretches P–O symmetrically"}, {"frequency_cm-1": 1162, "symmetry": "E (⊥ c)", "relative_intensity": 0, "raman_active": true, "kinetic_energy": "O 66%, P 34%", "motion": "stretches P–O antisymmetrically"}, {"frequency_cm-1": 1186, "symmetry": "A (∥ c)", "relative_intensity": 15, "raman_active": true, "kinetic_energy": "O 65%, P 34%", "motion": "stretches P–O antisymmetrically"}, {"frequency_cm-1": 1189, "symmetry": "E (⊥ c)", "relative_intensity": 36, "raman_active": true, "kinetic_energy": "O 64%, P 36%", "motion": "stretches P–O antisymmetrically"}, {"frequency_cm-1": 1194, "symmetry": "A (∥ c)", "relative_intensity": 0, "raman_active": true, "kinetic_energy": "O 70%, P 30%", "motion": "stretches P–O antisymmetrically"}, {"frequency_cm-1": 1210, "symmetry": "A (∥ c)", "relative_intensity": 5, "raman_active": true, "kinetic_energy": "O 75%, P 25%", "motion": "stretches P–O antisymmetrically"}, {"frequency_cm-1": 1285, "symmetry": "A (∥ c)", "relative_intensity": 0, "raman_active": true, "kinetic_energy": "O 64%, P 36%", "motion": "stretches P–O antisymmetrically"}]}, "ground_state": {"method": "r²SCAN", "program": "dft", "energy_above_hull_meV_per_atom": 0, "magnetic_order": "none"}, "notes_on_the_results": {"notes": ["The second strongest line, at 922 cm⁻¹, is 90% as strong as the strongest, so a small error could make them change places.", "The Born charges, as means over directions and each element's atoms, are 3.84 for In, 6.99 for Nb, 4.69 for P and −2.21 for O. A line's dipole needn't follow from the mean Born charges, since their principal values run from 3.15 to 5.98 for P and from −5.42 to −0.88 for O."]}, "run_times": {"this_property": ["r²SCAN DFPT Γ-point phonons, permittivity and Born charges with their ground state (34 atoms, 25 k-points, further k-points of its own for the field's response): 70 s on 16 vCPUs (AMD EPYC)."]}}